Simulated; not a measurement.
{"property": "binding of a point defect to a dislocation", "host": "Cu", "host_structure": "fcc", "dislocation": "1/2⟨110⟩ edge dislocation", "burgers_vector": "1/2⟨110⟩, 2.52 Å long", "line": "⟨112⟩", "glide_plane": "{111}", "defect": "Zr in place of Cu", "series": ["Substitutes for Cu, and its vacancy, at the 1/2⟨110⟩ edge dislocation in Cu, by defect", "Zr in place of Cu at the dislocations of Cu, by dislocation", "Substitutional Zr at the 1/2⟨110⟩ edge dislocation in fcc elements, by host"], "definition": "The defect's energy in the perfect crystal less that at its best place found at the core, each over the same cell without it, so that a positive value means attraction. The defect is defined by the atoms added and removed, and may take any shape.", "cell": "A periodic cell of 744 atoms, 8.7 Å long along the line, has two straight dislocations of opposite sign. Each lies 22 Å from the nearest other, and the cell was strained to cancel its mean normal stresses across the line, which leaves shear stresses of up to 0.7 GPa. Like dislocations repeat every 39 Å on a glide plane, which makes a split or spread core narrower than a lone one. One dislocation takes the defect.", "method": "Plane-wave PAW DFT in our DFT code, at 0 K, with no vibrations or spin–orbit coupling. Every run has a cutoff of 330 eV (the middle of its fade, and below the program's default for many elements), with our DFT code's larger frozen core for Cu, and Gaussian smearing of 0.25 eV. PBEsol relaxed the structures, at its own lattice. The values in r²SCAN and RPBE are single points on those, scaled to each one's own volume. Each supercell's energy follows our DFT code's search for lower electronic states, magnetic ones included. The reference is a perfect supercell of 288 atoms with the same length along the line. Forces are under 0.02 eV/Å, with the atoms over 10 Å across the line from the defect held, on a 1×1×2 k-mesh that is shifted by a quarter step. Half-shifted meshes of 2×2×7 and 3×3×7 in the two cells, run from the same moments with no new search, change PBEsol's binding by +0.00 eV, which is added to each method's value. They also decide between places within 0.08 eV.", "search": "At the core the learned potential PET-MAD made 47 relaxations, from unlike sites and from random leaps. DFT relaxed 5 structures: the lowest of those and some sites picked for their strain or bonding. The perfect crystal was searched likewise, with 1 in DFT.", "known_errors": "This kind of calculation narrowly missed its check against measurements. r²SCAN gave 9 of 13 bindings within a factor of 1.5 (median error 18%), while H in Al, N in Fe, O in Ta and Ag in Al were 36 to 70% too weak. Differences between like cases had 13 of 16 signs right, but a median error of 53%, where 50% was allowed. That covers only the hosts Al, Fe, Ni, Cu, Ag, Ta and W. In a test with embedded-atom potentials, this cell bound a vacancy 16% more strongly in Al and 26% more strongly in Cu than a cell over twice as wide. In 5 DFT repeats, a line at least half as long again changed the binding by 0.015 eV (3%) on average. In 11 random cases, a search twice as wide and from another seed changed none by over 0.03 eV (3%). On nine bindings in Al, Cu, Mo and W, eight of them in smaller cells, r²SCAN in VASP differed by 0.012 eV (2%) on average, and by at most 0.035 eV (9%). On 27 in Al, Nb and Ta it differed by 0.029 eV (4%) on average, and most for Fe, whose moments differed too: by 0.12 eV (14%) in Ta, and by 0.23 eV in Nb, where our DFT code found no binding. In 58 tests of r²SCAN, PBEsol and RPBE on small cells, these settings gave forces within 0.5% of those at 600 eV with the default cores.", "binding_energy_eV": {"PBEsol": 0.59, "r²SCAN": 0.6, "RPBE": 0.46}, "agreement": "All find attraction. They span 0.14 eV, or 25% of their mean size.", "by_place": {"about": "PBEsol's binding at each unlike place that it relaxed, on the relaxations' mesh, plus the finer meshes' change of the best place's binding. So the other rows can be 0.1 eV off.", "columns": ["x from the core's middle (Å)", "y", "the clean site's volume (% over the crystal's)", "nearest atoms", "binding (eV)"], "rows": [[4.1, 1.3, 5.9, "13 Cu at 2.58–2.95 Å", 0.59], [2.8, 1.3, 5.2, "13 Cu at 2.58–3.04 Å", 0.57], [15.9, -0.4, 0.0, "12 Cu at 2.61–2.63 Å", 0.01, "between the dislocations"], [-4.9, -2.8, -2.6, "12 Cu at 2.55–2.65 Å", -0.28], [4.8, -0.7, -2.5, "13 Cu at 2.52–3.05 Å", -0.29]]}, "structures_in_PBEsol": {"about": "Of the main states. Atoms are given in Å from the guest, with z along the line, and at the core y normal to {111}. The crystal's nearest neighbours are 2.52 Å apart. A Löwdin charge depends on its basis, and suits only a comparison of the two places.", "clean_core": {"atoms_unlike_the_crystal's_by_common_neighbour_analysis_in_4.36_ang_of_line": {"bcc": 2, "hcp": 10, "other": 8}}, "at_the_core": {"ang_from_the_core's_middle": 4.3, "side": "away from the extra half-plane (stretched)", "clean_site's_Voronoi_volume_percent_over_the_crystal's": 5.9, "nearest_atoms": "13 Cu at 2.58–2.95 Å", "ang_off_its_site": 0.02, "host_atoms_that_moved_over_0.3_bonds": 0, "Lowdin_charge_e": -0.49, "moment_added_to_the_cell_muB": 0.0, "atoms": ["Zr 0.00 0.00 0.00", "Cu -0.50 -2.24 -1.19", "Cu 0.75 -2.21 1.17", "Cu 1.38 2.15 0.59", "Cu 1.50 0.02 2.17", "Cu -1.48 2.09 0.64", "Cu -1.38 -0.02 -2.26", "Cu -0.04 2.08 -1.66", "Cu -1.50 0.00 2.30", "Cu 1.44 0.05 -2.33", "Cu -2.80 0.02 0.06", "Cu 2.79 0.11 -0.12", "Cu -1.66 -2.10 0.98", "Cu 1.90 -2.03 -1.00", "Cu -0.03 1.98 2.70", "Cu -2.69 1.99 -1.57", "Cu 2.61 2.12 -1.64", "Cu -2.86 -2.06 -1.26"]}, "in_the_perfect_crystal": {"nearest_atoms": "12 Cu at 2.61–2.63 Å", "ang_off_its_site": 0.0, "host_atoms_that_moved_over_0.3_bonds": 0, "Lowdin_charge_e": -0.56, "moment_added_to_the_cell_muB": 0.0, "atoms": ["Zr 0.00 0.00 0.00", "Cu 1.31 0.00 -2.26", "Cu -1.31 0.00 2.26", "Cu 1.32 0.00 2.26", "Cu -1.32 0.00 -2.26", "Cu 2.62 0.00 0.00", "Cu -2.62 0.00 0.00", "Cu -1.31 2.14 0.75", "Cu 0.00 2.14 -1.52", "Cu 0.00 -2.14 1.52", "Cu 1.31 -2.14 -0.75", "Cu 1.31 2.15 0.75", "Cu -1.31 -2.15 -0.75", "Cu 0.00 2.06 2.88", "Cu 0.00 -2.06 -2.88", "Cu -2.51 -2.05 1.45", "Cu 2.51 2.05 -1.45", "Cu 2.52 -2.05 1.45", "Cu -2.52 2.05 -1.45"]}}, "run_times": ["PBEsol relaxation of the host alone in the dipole's cell, with a search for lower electronic states, in our DFT code (744 atoms): 177 s on one H200.", "a search of a defect's sites and shapes, with the learned potential PET-MAD, 2 runs (288 to 744 atoms): 87 to 138 s each on 16 vCPUs (Intel Xeon).", "PBEsol relaxation of the defect in the dipole's cell, with a search for lower electronic states, in our DFT code, 4 runs (744 atoms): 178 to 184 s each on one H200.", "PBEsol relaxation of the defect in the dipole's cell, with a search for lower electronic states, in our DFT code (744 atoms): 189 s on one H100.", "PBEsol single point of the host alone in the dipole's cell, on a finer mesh, in our DFT code (744 atoms): 81 s on one H200.", "PBEsol single point of the defect in the dipole's cell, on a finer mesh, in our DFT code, 2 runs (744 atoms): 133 to 134 s each on one H100.", "r²SCAN single point of the defect in the dipole's cell, with a search for lower electronic states, in our DFT code (744 atoms): 275 s on one H200.", "r²SCAN single point of the host alone in the dipole's cell, with a search for lower electronic states, in our DFT code (744 atoms): 252 s on one H200.", "RPBE single point of the defect in the dipole's cell, with a search for lower electronic states, in our DFT code (744 atoms): 182 s on one H200.", "RPBE single point of the host alone in the dipole's cell, with a search for lower electronic states, in our DFT code (744 atoms): 149 s on one H200.", "PBEsol relaxation of the host alone in the perfect supercell, with a search for lower electronic states, in our DFT code (288 atoms): 675 s on 16 vCPUs (AMD EPYC).", "PBEsol relaxation of the defect in the perfect supercell, with a search for lower electronic states, in our DFT code (288 atoms): 1,407 s on 16 vCPUs (AMD EPYC).", "PBEsol single point of the host alone in the perfect supercell, on a finer mesh, in our DFT code (288 atoms): 26 s on one H200.", "PBEsol single point of the defect in the perfect supercell, on a finer mesh, in our DFT code (288 atoms): 30 s on one H200.", "r²SCAN single point of the defect in the perfect supercell, with a search for lower electronic states, in our DFT code (288 atoms): 2,091 s on 16 vCPUs (AMD EPYC).", "r²SCAN single point of the host alone in the perfect supercell, with a search for lower electronic states, in our DFT code (288 atoms): 1,146 s on 16 vCPUs (AMD EPYC).", "RPBE single point of the defect in the perfect supercell, with a search for lower electronic states, in our DFT code (288 atoms): 1,284 s on 16 vCPUs (AMD EPYC).", "RPBE single point of the host alone in the perfect supercell, with a search for lower electronic states, in our DFT code (288 atoms): 707 s on 16 vCPUs (AMD EPYC)."]}